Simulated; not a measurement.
{"property": "local vibrational modes of a defect", "host": "monoclinic HfO₂", "formula": "HfO2", "defect": "an interstitial O", "symbol": "O_i", "charge": "0", "space_group_of_the_host": "P2_1/c", "series": ["Local modes of an interstitial atom in monoclinic HfO₂", "Local modes of O_i in monoclinic HfO₂, by charge", "Local modes of O_i(0) across hosts"], "method": "Every value is calculated by DFT, and not measured, in the plane-wave PAW program VASP 6.6.1, and is in the meta-GGA r²SCAN unless it's under another method's name. The cell has 96 sites, on the lattice of r²SCAN in our DFT code, with one mean-value k-point, a cutoff of 500 eV and the PAW files Hf_sv_GW and O_GW_new. Each run began with a rough one in PBEsol. The form and spin that it starts from were the lowest at this charge in HSE06, in a search of many sites, shapes and spins in our DFT code, on an earlier build, in which this charge is stable for some Fermi levels. That leaves out states whose carrier spreads into the host's bands. Such a search misses a lower form in about 4% of cases. r²SCAN relaxed that start, and moved the light atom (O#1) by ±0.02 Å along three axes. The other force constants began as the perfect supercell's in r²SCAN, with guessed springs for new bonds. Those that a local mode needs were then calculated, by further moves along it, until at least 95% of it lay along calculated moves. That analysis is by our own code. To compare methods, the screened hybrid HSE06 and the GGAs PBEsol and RPBE were each set to relax the defect in that cell, and to move it there along the highest of those modes, up to three (only the highest of a degenerate set), allowing for a small change in their shape. All keep that one lattice. Each method's own would change its values. There is no dispersion term, spin–orbit coupling, temperature or zero-point expansion of the lattice.", "lab_check": "For modes of heavier atoms, r²SCAN passed a check against 45 measured lines in semiconductors, with none in an oxide. It found no mode for one. Its harmonic values of the rest were 2.0% off on average and 9% at worst, and its changes between defects in one host were 8% off, with the right sign in 269 of the 270 that were over 3%. HSE06 was about 2% off, and PBEsol and RPBE 3 to 4% too low. Over both H and heavier atoms, 45 isotope shifts were 4.6% off. Most of the measured lines were read in abstracts, reviews and tables, and no mode in a gap of the host's bands was among them.", "known_error": "In 95 defects in oxides, nitrides and other crystals with wide gaps, a cell of about twice this size changed local modes by 0.5% on average and 2.6% at most, but for one that relaxed otherwise. A 2×2×2 k-mesh changed those of about 120 defects by 0.2% on average and 3% at most. Harder PAW files at 950 eV changed 115 defects' modes by 0.5% on average and 7% at most. Moving every atom changed three defects' by at most 0.2%. A mode near a band's edge can count as local in one cell and not in another, and one can be missed if it's weakly localised, above all in a gap, or if it lies mostly on a displaced neighbour. Under 1,000 cm⁻¹ HSE06's values, which come from its forces, are now and then rough. ", "definitions": "A local mode here lies outside the perfect crystal's phonon bands (over 1% above their top, or in a gap and 2.5% clear of them), and has at least 30% of its kinetic energy on the light atoms and their neighbours. The defect's other atoms may have modes of their own, which are given apart, and only where they were calculated and lie over 2% above the bands. The point group is that of the atoms within about 3 Å of the defect, to 0.05 Å. Modes that it makes degenerate are given as one, at their mean, since the cell's shape and its k-points can split them, and can lower the point group too. Wavenumbers are harmonic unless they're called anharmonic, and are for each element's commonest isotope. Whether a mode shows in infrared absorption or Raman scattering isn't calculated. A light atom's force constants and own wavenumbers are with every other atom held, along its three principal axes, and aren't lines of a spectrum. Its quartiles are those of the wavenumbers among which its kinetic energy along that axis is shared once all atoms move. Inside the host's bands these are rough, since they rest mostly on the perfect crystal's force constants, and are no sharp lines. A small v is a vacancy.", "notes": ["In the run with a net spin of 2 μB the energy stopped changing before the density was self-consistent, so that energy is rough.", "RPBE has no values, as by our test it relaxed to another structure, or put the unpaired electrons elsewhere."], "structure_in_r²SCAN": {"shape": "One O lies 0.80 Å from a 3-fold site of O, with 1 O at 1.48 Å and 3 Hf at 2.18 to 2.48 Å.", "point_group": "C1", "atoms_Å": {"O#1": "0.000 0.000 0.000", "O#2": "0.634 -1.023 -0.867", "Hf#3": "2.081 0.596 -0.229", "Hf#4": "-0.867 -2.073 0.267", "Hf#5": "-0.414 0.137 -2.443"}, "largest_force_left_eV/Å": 0.005}, "electrons_in_r²SCAN": {"net_spin_μB": 0, "least_gap_within_one_spin_at_the_k_point_eV": 4.47, "energies_of_other_net_spins_above_it_unrelaxed_eV": {"2 μB": 3.79}}, "top_of_the_host's_phonon_bands_in_r²SCAN": "820 cm⁻¹, from the force constants of a perfect cell of 144 sites. Those lack the long-range field of the longest longitudinal optical waves, which may lie higher, or in a gap. Without that field a gap among the optical bands can also close, and a mode in it then isn't listed.", "local_modes": [{"r²SCAN_wavenumber_cm⁻¹": 925, "degeneracy": 1, "lies": "13% above the host's phonon bands", "motion": "It mainly stretches O#2–O#1.", "shares_of_its_kinetic_energy": {"O#2": 0.51, "O#1": 0.49}, "moves_for_a_longest_of_1": {"O#1": "-0.45 0.69 0.54", "O#2": "0.47 -0.67 -0.58"}, "changes_of_bonds_with_those_moves": {"O#1–O#2": 1.98, "O#1–Hf#3": 0.31, "O#1–Hf#4": 0.4, "O#1–Hf#5": 0.42}, "isotopes_in_r²SCAN": [{"change": "¹⁸O in place of ¹⁶O at O#1", "wavenumber_cm⁻¹": 900, "shift_cm⁻¹": -25.2}, {"change": "¹⁸O in place of ¹⁶O at O#2", "wavenumber_cm⁻¹": 899, "shift_cm⁻¹": -26.2}], "by_method_cm⁻¹": {"r²SCAN": 925, "HSE06": 1008, "PBEsol": 915}, "methods'_range_as_%_of_their_mean": 9.8}], "light_atoms_in_r²SCAN": [{"atom": "O#1", "neighbours_Å": {"O#2": 1.483, "Hf#3": 2.177, "Hf#4": 2.263, "Hf#5": 2.481}, "principal_axes": [{"axis": "-0.45 0.71 0.54", "force_constant_eV/Å²": 27.1, "own_wavenumber_cm⁻¹": 678, "quartiles_cm⁻¹": [240, 550, 930]}, {"axis": "0.81 0.58 -0.09", "force_constant_eV/Å²": 10.3, "own_wavenumber_cm⁻¹": 419, "quartiles_cm⁻¹": [370, 380, 410]}, {"axis": "0.37 -0.40 0.84", "force_constant_eV/Å²": 4.78, "own_wavenumber_cm⁻¹": 285, "quartiles_cm⁻¹": [190, 230, 300]}]}], "bonds_by_method_Å": {"O#1–O#2": {"r²SCAN": 1.483, "HSE06": 1.452, "PBEsol": 1.477}}, "host_crystal": {"primitive_cell_Å": ["5.1136 0.0000 -0.0068", "0.0000 5.1816 0.0000", "-0.8647 0.0000 5.2237"], "supercell_matrices": {"96 sites": [[0, 0, -2], [2, 0, 1], [-1, -2, 0]]}}, "run_times": ["r²SCAN relaxation, force constants and local modes, in VASP, in the small cell (97 atoms): 2,777 s on 16 vCPUs (AMD EPYC).", "HSE06 relaxation and displacements, in VASP, in the small cell (97 atoms): 4,672 s on 32 vCPUs (AMD EPYC).", "PBEsol relaxation and displacements, in VASP, in the small cell (97 atoms): 1,117 s on 16 vCPUs (AMD EPYC).", "RPBE relaxation and displacements, in VASP, in the small cell (97 atoms): 763 s on 16 vCPUs (Intel Xeon).", "r²SCAN single point at another spin, in VASP, in the small cell (97 atoms): 141 s on 32 vCPUs (Intel Xeon)."]}